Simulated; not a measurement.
{"material": "Cmcm ZrSi₂(010) on P4₂/nmc ZrO₂(001)", "family": "metals on semiconductors and insulators", "design": {"substrate": "ZrO2 P4_2/nmc", "film": "ZrSi2", "fit": 1}, "method": "One abrupt interface between two stoichiometric slabs in vacuum, at 0 K, with the film strained to the substrate. Indices are on the axes of each space group's standard setting. Each crystal was relaxed beforehand in r²SCAN+rVV10 in VASP. The learned potential PET-MAD ranked its faces and endings, and with D3 chose the arrangement, and but for magnetic metals and some other magnets set the film's thinning and inner displacements and each slab's far face, which DFT holds as they are. r²SCAN+rVV10 in our DFT code (PAW, 480 eV, dipole correction) relaxed up to 6 Å on each side of the interface, and the same atoms of each slab alone, for up to three pairs of endings. The values are those of the pair with the highest work of separation less the cost of its two cuts, which is the potential's less what the bare slabs gain in DFT. Band edges are those of the unstrained bulk crystals in HSE06, plus any spin–orbit shift from r²SCAN in VASP, lined up by the atoms' potentials in each slab's middle, and followed to the interface along any field there.", "check_against_measurements": {"summary": "The barriers were compared with published measurements on 249 pairs, whatever face was measured and with a pair's two barriers related by its measured gap, and were 0.45 eV off for electrons and 0.53 for holes (root mean square), with the largest misses on wide gaps. Their differences between two substrates under one metal beat predicting none, though for electrons only narrowly without the gaps of over 5 eV, but those between two metals on one substrate didn't: they were 0.44 eV off against 0.38, though 70% of those measured at 0.2 eV or more had the right sign. The works were compared with those of 62 pairs, mostly from liquid drops on ceramics or glass and then raised by 28% (the median by which the solid metals' calculated surface energies exceed their liquids' measured surface tensions), and were 0.76 J/m² too high on average, most of all on nitrides, SiC and diamond, and their differences were worse than predicting none (1.04 against 0.54 J/m²). The dipole is unchecked. Where two metals' barriers were calculated to differ by 0.65 eV or more, the measured difference was typically a third of that, so a ranking of metals is the calculation's, and may not hold in real contacts. The 25 electron barriers that were calculated at 0.6 eV or less, with 1.5 eV or more for holes, were 0.5 eV too low on average. About a fifth of the library was added after this comparison: most of its magnets, ordered alloys and semimetals, every crystal of over 24 atoms, and those with Pr, Nd or a noble gas. Eleven electron barriers with those metals, seven of them Cr's, were then 0.77 eV off, or 0.43 without Cr on BN, which was 2.2 eV too low. Three more were stopped unfinished.", "properties": {"electron barrier": {"bar": "missed, with an error in a change of substrate of 0.63 eV, against a bar of 0.40 and 1.31 for predicting no change", "least_change_taken_as_resolved": "0.65 eV"}, "hole barrier": {"bar": "missed, with an error in a change of substrate of 0.80 eV, against a bar of 0.40 and 1.71 for predicting no change", "least_change_taken_as_resolved": "0.8 eV"}}, "failed": {"a barrier's change between two metals on one substrate": "an error of 0.44 eV, against a bar of 0.40 and 0.38 for predicting no change", "work of separation": "an error in a change of 1.04 J/m², against a bar of 0.45 and 0.54 for predicting no change"}}, "known_limit": "Against measurements of liquid metals on crystals with a gap, this method's works of separation did worse than predicting no change. They are those of ideal, clean faces, and can be many times the measured ones, above all on diamond, SiC and nitrides.", "warnings": ["Nothing tests how far the two crystals would react in time, or whether this interface could be grown. Other faces, endings or oxygen contents can give very different values."], "substrate": {"formula": "ZrO2", "space_group": "P4_2/nmc", "lattice_lengths_A": [3.596, 3.596, 5.201], "face": "(001)", "cells_in_the_ending": 1, "outer_planes_before_relaxing": "O, Zr at 1.0 Å, O at 2.1 Å, O at 2.6 Å", "on_the_relaxed_bare_face": "each element's outermost atom lies at a depth of 0.0 Å for O and 0.9 Å for Zr", "hse06_gap_eV": 5.69, "r2scan_rvv10_gap_without_spin_orbit_coupling_eV": 4.58, "spin_orbit_coupling_included": true, "bare_ionisation_energy_eV": 8.89, "bare_electron_affinity_eV": 3.2}, "film": {"formula": "ZrSi2", "space_group": "Cmcm", "lattice_lengths_A": [3.682, 14.811, 3.664], "face": "(010)", "cells_in_the_ending": 1, "outer_planes_before_relaxing": "Zr, Si at 0.8 Å, Si at 2.3 Å", "on_the_relaxed_bare_face": "each element's outermost atom lies at a depth of 0.0 Å for Zr and 0.5 Å for Si", "note": "The lattice lengths are the unstrained crystal's, and the bare levels the strained film's.", "bare_work_function_eV": 3.44}, "fit": "1 cell of ZrSi₂(010) on 1 of ZrO₂(001), with [001] along [100], in 12.9 Å² and 33 atoms; the film is strained by −1.8% and −2.3% in the plane and +1.9% along its normal", "values": {"electron_barrier_eV": 0.52, "hole_barrier_eV": 5.17, "work_of_separation_J_per_m2": 2.38, "shortest_distance_across_A": 2.11, "interface_dipole_eV": -0.28}, "standard_errors": {}, "definitions": {"electron_barrier_eV": "The substrate's conduction edge less the Fermi level.", "hole_barrier_eV": "The Fermi level less the substrate's valence edge.", "work_of_separation_J_per_m2": "The energy to part the interface into two relaxed slabs, with the film still strained.", "shortest_distance_across_A": "The shortest distance between an atom of the substrate and one of the film.", "interface_dipole_eV": "How far joining raises the film's levels against the substrate's, from where a common vacuum level puts them."}, "search": ["the learned potential PET-MAD, with D3's dispersion, relaxed 32 placings of 3 pairs of endings, and has a work of separation of 2.54 J/m² for this one", "ZrO₂ ends, before relaxing and in one cell of its face, in O, Zr at 1.0 Å, O at 2.1 Å, O at 2.6 Å", "ZrSi₂ ends, before relaxing and in one cell of its face, in Zr, Si at 0.8 Å, Si at 2.3 Å"], "other_endings": ["in the same DFT with ZrSi₂ ending in Si₂, Zr at 2.1 Å, Si at 2.9 Å, which ranks 0.24 J/m² behind: electron barrier 0.71 eV, hole barrier 4.99 eV, dipole +1.51 eV and work of separation 2.17 J/m², with a bare work function of 5.42 eV for ZrSi₂ and Si–O nearest across (its joined cell's furthest atom, of O, moved 0.50 Å)", "in the same DFT with ZrSi₂ ending in Si, Zr at 0.8 Å, Si₂ at 2.9 Å, which ranks 0.71 J/m² behind: electron barrier 1.56 eV, hole barrier 4.13 eV, dipole −0.35 eV and work of separation 1.57 J/m², with a bare work function of 4.41 eV for ZrSi₂ and Zr–O nearest across (its joined cell's furthest atom, of Si, moved 0.45 Å)"], "bonding": "shortest distance across 2.11 Å (Zr–O, the film's atom first); contacts within 1.17 times their covalent radii and 0.7 Å of both atoms' shortest: Zr–O 7.7 per nm² at 2.11 Å", "structure": {"cell_A": [[3.596, 0.0, 0.0], [0.0, 3.596, 0.0], [0.0, 0.0, 46.08]], "symbols": "O Zr O O Zr O O Zr O O Zr O O Zr O O Zr O O Zr O Si Si Zr Si Si Zr Si Si Zr Si Si Zr", "substrate_atoms": 21, "positions_from_the_learned_potential_A": [[1.78, 0.01, 6.78], [1.78, 1.8, 7.73], [3.58, 1.81, 8.67], [1.78, 0.01, 9.4], [3.58, 0.0, 10.37], [3.59, 1.8, 11.37], [1.8, 0.0, 11.98], [1.8, 1.8, 12.99], [0.0, 1.8, 14.03], [1.8, 0.0, 14.55], [0.0, 0.0, 15.59], [0.0, 1.8, 16.63], [1.8, 0.0, 17.15], [1.8, 1.8, 18.19], [0.0, 1.84, 19.26], [1.78, 0.04, 19.81], [0.0, 0.02, 20.78], [3.36, 1.82, 21.82], [1.52, 0.02, 22.52], [1.62, 1.82, 23.41], [3.41, 1.84, 24.39], [3.43, 0.04, 39.3], [1.62, 1.84, 39.3], [1.63, 0.04, 37.1], [3.42, 1.84, 36.32], [1.62, 1.84, 34.76], [3.42, 0.04, 33.92], [3.42, 1.84, 31.76], [1.62, 0.04, 31.76], [1.62, 1.84, 29.61], [3.42, 0.04, 28.73], [1.62, 0.04, 27.14], [3.42, 1.84, 26.51]], "relaxed_positions_A": [[1.78, 0.01, 6.78], [1.78, 1.8, 7.73], [3.58, 1.81, 8.67], [1.78, 0.01, 9.4], [3.58, 0.0, 10.37], [3.59, 1.8, 11.37], [1.8, 0.0, 11.98], [1.8, 1.8, 12.99], [0.0, 1.8, 14.03], [1.8, 0.0, 14.55], [0.0, 0.0, 15.59], [0.0, 1.8, 16.63], [1.8, 0.0, 17.15], [1.8, 1.8, 18.19], [-0.0, 1.82, 19.2], [1.78, 0.03, 19.8], [-0.01, 0.01, 20.8], [3.48, 1.81, 21.78], [1.65, 0.02, 22.52], [1.68, 1.81, 23.43], [3.48, 1.84, 24.34], [3.47, 0.03, 39.22], [1.67, 1.82, 39.22], [1.67, 0.03, 37.01], [3.47, 1.82, 36.23], [1.67, 1.82, 34.68], [3.47, 0.03, 33.84], [3.47, 1.82, 31.67], [1.67, 0.03, 31.68], [1.67, 1.82, 29.52], [3.47, 0.03, 28.67], [1.68, 0.03, 27.08], [3.47, 1.83, 26.45]], "largest_force_eV_per_A": 0.063}, "run_times": ["structure search with the learned potential PET-MAD and D3 (33 atoms): 90 s on 16 vCPUs (AMD EPYC).", "r²SCAN+rVV10 potentials and edges of a bulk crystal in our DFT code (6 atoms): 4 s on 16 vCPUs (AMD EPYC).", "HSE06 band edges of a bulk crystal in our DFT code (6 atoms): 6 s on 16 vCPUs (AMD EPYC).", "r²SCAN+rVV10 relaxation of a slab in our DFT code, 7 runs (12 to 33 atoms): 25 to 154 s each on 16 vCPUs (AMD EPYC, Intel Xeon).", "r²SCAN+rVV10 single point of a slab in our DFT code, 7 runs (12 to 33 atoms): 8 to 72 s each on 16 vCPUs (AMD EPYC)."]}